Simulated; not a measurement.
{"series": "Ordered monolayers: C–H* + R–C≡CH → C–CH=CHR*; diamond(111), with one H on each top C atom; 5.21 molecules per nm²", "what_changes": "the tail", "about": "These values are gathered from the members' own records, and the series may have further members that aren't given here. A pair of members is compared in the methods that have both. The methods disagree on it if two put it in opposite orders, each by more than any stated margin, and it's otherwise too close to tell if one is within that margin. Signs are counted likewise. A percentage is null where the mean size is within the margin. Agreement between methods doesn't show that they're right.", "quantities": [{"quantity": "the energy of the equation, per molecule, in eV", "methods_and_checks": ["Plane-wave PAW DFT in VASP 6.6.1, at 0 K with no vibrations. rev-vdW-DF2 relaxed the structures, and r²SCAN+rVV10, optB88-vdW and BEEF-vdW are single points on those. These calculations missed our marks against measured monolayers, as their changes of work function are off by 69 to 87%, mostly too negative, and their energies are unchecked. A second, harder search of 55 random layers found a packing over 0.1 eV lower for 3 of them, by up to 0.3 eV (16%). It moved their changes of work function, which depend strongly on the packing, by about 0.14 eV (12%) on average, and by up to 1.6 eV."], "members": [{"member": "R = butyl", "rev-vdW-DF2": -1.52, "r²SCAN+rVV10": -1.58, "optB88-vdW": -1.64, "BEEF-vdW": -1.11}, {"member": "R = octyl", "rev-vdW-DF2": -1.84, "r²SCAN+rVV10": -1.91, "optB88-vdW": -2.09, "BEEF-vdW": -1.35}, {"member": "R = dodecyl", "rev-vdW-DF2": -2.17, "r²SCAN+rVV10": -2.25, "optB88-vdW": -2.57, "BEEF-vdW": -1.61}, {"member": "R = octadecyl", "rev-vdW-DF2": -2.71, "r²SCAN+rVV10": -2.79, "optB88-vdW": -3.33, "BEEF-vdW": -2.02}], "agreement": {"margin": 0.1, "all methods": {"on_each_member's_sign": {"agree": 4, "disagree": 0}, "on_each_pair's_order": {"agree": 6, "disagree": 0}}, "r²SCAN+rVV10 against rev-vdW-DF2": {"on_each_member's_sign": {"agree": 4, "disagree": 0}, "on_each_pair's_order": {"agree": 6, "disagree": 0}, "mean_difference": -0.0725, "mean_absolute_difference_as_percent_of_the_mean_size": 3.5, "mean_absolute_difference_in_changes_between_members_as_percent_of_their_mean_size": 1.8}, "optB88-vdW against rev-vdW-DF2": {"on_each_member's_sign": {"agree": 4, "disagree": 0}, "on_each_pair's_order": {"agree": 6, "disagree": 0}, "mean_difference": -0.347, "mean_absolute_difference_as_percent_of_the_mean_size": 16.9, "mean_absolute_difference_in_changes_between_members_as_percent_of_their_mean_size": 42.3}, "BEEF-vdW against rev-vdW-DF2": {"on_each_member's_sign": {"agree": 4, "disagree": 0}, "on_each_pair's_order": {"agree": 6, "disagree": 0}, "mean_difference": 0.537, "mean_absolute_difference_as_percent_of_the_mean_size": 26.1, "mean_absolute_difference_in_changes_between_members_as_percent_of_their_mean_size": 23.3}}}, {"quantity": "the change of work function, in eV", "methods_and_checks": ["Plane-wave PAW DFT in VASP 6.6.1, at 0 K with no vibrations. rev-vdW-DF2 relaxed the structures, and r²SCAN+rVV10, optB88-vdW and BEEF-vdW are single points on those. These calculations missed our marks against measured monolayers, as their changes of work function are off by 69 to 87%, mostly too negative, and their energies are unchecked. A second, harder search of 55 random layers found a packing over 0.1 eV lower for 3 of them, by up to 0.3 eV (16%). It moved their changes of work function, which depend strongly on the packing, by about 0.14 eV (12%) on average, and by up to 1.6 eV."], "members": [{"member": "R = butyl", "rev-vdW-DF2": -0.46, "r²SCAN+rVV10": -0.41, "optB88-vdW": -0.42, "BEEF-vdW": -0.42}, {"member": "R = octyl", "rev-vdW-DF2": -0.41, "r²SCAN+rVV10": -0.36, "optB88-vdW": -0.38, "BEEF-vdW": -0.38}, {"member": "R = dodecyl", "rev-vdW-DF2": -0.42, "r²SCAN+rVV10": -0.37, "optB88-vdW": -0.39, "BEEF-vdW": -0.39}, {"member": "R = octadecyl", "rev-vdW-DF2": -0.41, "r²SCAN+rVV10": -0.36, "optB88-vdW": -0.37, "BEEF-vdW": -0.37}], "agreement": {"margin": 0.3, "all methods": {"on_each_member's_sign": {"agree": 4, "disagree": 0}, "on_each_pair's_order": {"agree": 0, "disagree": 0, "too_close_to_tell": 6}}, "r²SCAN+rVV10 against rev-vdW-DF2": {"on_each_member's_sign": {"agree": 4, "disagree": 0}, "on_each_pair's_order": {"agree": 0, "disagree": 0, "too_close_to_tell": 6}, "mean_difference": 0.05, "mean_absolute_difference_as_percent_of_the_mean_size": 11.8, "mean_absolute_difference_in_changes_between_members_as_percent_of_their_mean_size": null}, "optB88-vdW against rev-vdW-DF2": {"on_each_member's_sign": {"agree": 4, "disagree": 0}, "on_each_pair's_order": {"agree": 0, "disagree": 0, "too_close_to_tell": 6}, "mean_difference": 0.035, "mean_absolute_difference_as_percent_of_the_mean_size": 8.2, "mean_absolute_difference_in_changes_between_members_as_percent_of_their_mean_size": null}, "BEEF-vdW against rev-vdW-DF2": {"on_each_member's_sign": {"agree": 4, "disagree": 0}, "on_each_pair's_order": {"agree": 0, "disagree": 0, "too_close_to_tell": 6}, "mean_difference": 0.035, "mean_absolute_difference_as_percent_of_the_mean_size": 8.2, "mean_absolute_difference_in_changes_between_members_as_percent_of_their_mean_size": null}}}]}